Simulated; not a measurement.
{"formula": "FrNa5P2", "space_group": "Immm", "property": "effective masses", "method": {"name": "r²SCAN+rVV10 without spin–orbit coupling or phonons, as the bare bands' conductivity masses, averaged over each edge's carriers at 300 K", "program": "The DFT code and BoltzTraP2 26.3.1"}, "notes": ["A carrier's mass is the harmonic mean over directions.", "The distance to the next band is the least at one k-point, among the states within 0.1 eV of the edge.", "A density-of-states mass gives the effective density of states at 300 K, and can lie under the conductivity mass where a band isn't parabolic.", "The remaining notes are on the crystal's structure and ground state.", "Nearly all the compounds of Fr from which the hull is built are copies of like elements' compounds, so a missing competing phase is likelier than usual."], "caution": "Some of these results are doubtful; see the notes after them.", "structure": {"cell": {"a": 4.918, "b": 8.589, "c": 11.739}, "sites": [["Fr", "2a", 0, 0, 0], ["Na", "2d", 0.5, 0, 0.5], ["Na", "8l", 0, 0.1774, 0.3024], ["P", "4j", 0.5, 0, 0.2666]], "relaxed_in": "r²SCAN+rVV10", "starting_structure": "a guess, made by putting other elements into another crystal's structure, with its cell estimated from like compounds, by learned potentials and a fit to DFT's volumes"}, "values": {"electron_mass_mₑ": 0.13, "electron_masses_by_direction_mₑ": {"along a": 0.13, "along c": 0.13, "along b": 0.14}, "electron_density_of_states_mass_mₑ": 0.12, "effective_density_of_conduction_states_at_300_K_per_cm3": 1e+18, "conduction_bottom_at": "Γ", "distance_to_the_next_conduction_band_eV": 1.71, "hole_mass_mₑ": 1.4, "hole_masses_by_direction_mₑ": {"along a": 0.65, "along b": 1.9, "along c": 11}, "hole_density_of_states_mass_mₑ": 3.8, "effective_density_of_valence_states_at_300_K_per_cm3": 1.9e+20, "valence_top_at": "Γ", "distance_to_the_next_valence_band_eV": 0.0}, "ground_state": {"method": "r²SCAN+rVV10", "program": "dft", "energy_above_hull_meV_per_atom": 30, "magnetic_order": "none"}, "notes_on_the_results": {"notes": ["The gap of these bands, 0.27 eV, is well under HSE06's with spin–orbit coupling, 0.49, so a light band's mass is probably too light.", "The remaining notes are on the crystal's structure and ground state.", "In r²SCAN+rVV10, a gap as narrow as this crystal's is often half the real one, or less."], "on_the_method": {"known_error": "These bands' gap is far from HSE06's, which our tests don't cover, and a light band's mass can then be off by a factor of two or more."}}, "run_times": {"this_property": ["r²SCAN+rVV10 single point with band energies, 6 runs (8 atoms, 128 k-points): from 13 s (bands at 54 k-points) to 26 s (bands at 320 k-points) on 16 vCPUs (Intel Xeon), summing to 2.2 min.", "r²SCAN+rVV10 single point with band energies (8 atoms, 128 k-points, bands at 1 k-point): 36 s on 4 vCPUs (Intel Xeon).", "BoltzTraP2, band interpolation and Boltzmann transport (8 atoms, 5 bands, 815 irreducible k-points): 28 s on 4 vCPUs (Intel Xeon).", "Together these used 39 vCPU-minutes."]}}